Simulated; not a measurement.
{"formula": "CsAuSiSe3", "space_group": "C2/m", "property": "band gap", "method": {"name": "HSE06, without phonons or spin–orbit coupling, but for the values that name the coupling", "program": "dft", "known_error": "In our tests on 150 semiconductors to which it gave 1 to 4 eV, HSE06 missed the measured gap by 0.3 eV on average, and was up to about 1 eV too narrow in ionic ones."}, "notes": ["The change that spin–orbit coupling makes to the gap is from HSE06 made self-consistent with it.", "Coordinates of k are in the reciprocal axes of the conventional cell."], "values": {"band_gap_eV": 2.33, "gap_type": "indirect", "valence_top_at": "Γ", "conduction_bottom_at": "zone-boundary point k = (0, 0, 0.5)", "least_direct_gap_eV": 2.55, "least_direct_gap_at": "Γ", "band_gap_with_spin_orbit_eV": 2.29, "least_direct_gap_with_spin_orbit_eV": 2.53}, "structure": {"cell": {"a": 13.386, "b": 7.52, "c": 7.963, "beta": 110.69}, "sites": [["Cs", "4i", 0.149, 0, 0.7533], ["Au", "4g", 0, 0.2506, 0], ["Si", "4i", 0.4318, 0, 0.616], ["Se", "4i", 0.3846, 0, 0.3054], ["Se", "8j", 0.1261, 0.2427, 0.3049]], "relaxed_in": "r²SCAN+rVV10", "starting_structure": "a guess, made by putting other elements into another crystal's structure, and relaxing or resizing it with learned potentials"}, "ground_state": {"method": "r²SCAN+rVV10", "program": "dft", "energy_above_hull_meV_per_atom": 8, "band_gap_eV": 1.81, "band_gap_with_spin_orbit_eV": 1.76, "magnetic_order": "none"}, "run_times": {"this_property": ["HSE06 single point with band energies, 2 runs (12 atoms): 18 s (12 k-points, bands at 1 k-point) and 27 s (3×3×3 k-mesh, bands at 4 k-points) on 16 vCPUs (Intel Xeon).", "HSE06+SOC single point with band energies (12 atoms, 12 k-points, bands at 1 k-point): 41 s on 32 vCPUs (Intel Xeon).", "Together these used 34 vCPU-minutes."]}}